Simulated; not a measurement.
{"series": "Pairs of Ca on a site of Al with a defect on a site of O in α-Al2O3, at the charge -1", "what_changes": "the partner", "about": "These values are gathered from the members' own records, and the series may have further members that aren't given here. A pair of members is compared in the methods that have both. The methods disagree on it if two put it in opposite orders, each by more than any stated margin, and it's otherwise too close to tell if one is within that margin. Signs are counted likewise. A percentage is null where the mean size is within the margin. Agreement between methods doesn't show that they're right.", "quantities": [{"quantity": "the relaxation volume with the Fermi level tied to the valence band's edge, in Å³", "methods_and_checks": ["Plane-wave PAW DFT, from supercells' stresses, with each method on its own lattice. Against measurements, and as a share of their mean size, HSE06 missed the volumes of 12 dopants in Si, Ge, GaAs and diamond by 20% on average, the pressure shifts of 16 levels in Si, Ge, GaAs and InP by 19%, and the traceless dipoles of 6 defects in Si and diamond by 26%, with every clear sign right. Most of those levels' shifts are largely the band's own. No other host was checked, and so no oxide or nitride."], "members": [{"member": "C on a site of O", "HSE06": 17.8, "DD-r²SCAN": 17.7, "r²SCAN": 17.7}, {"member": "N on a site of O", "HSE06": 15.0, "DD-r²SCAN": 14.9, "r²SCAN": 14.9}, {"member": "a vacancy of O", "HSE06": 9.7, "DD-r²SCAN": 9.5, "r²SCAN": 9.5}], "agreement": {"margin": 0.7, "all methods": {"on_each_member's_sign": {"agree": 3, "disagree": 0}, "on_each_pair's_order": {"agree": 3, "disagree": 0}}, "DD-r²SCAN against HSE06": {"on_each_member's_sign": {"agree": 3, "disagree": 0}, "on_each_pair's_order": {"agree": 3, "disagree": 0}, "mean_difference": -0.133, "mean_absolute_difference_as_percent_of_the_mean_size": 0.9, "mean_absolute_difference_in_changes_between_members_as_percent_of_their_mean_size": 1.2}, "r²SCAN against HSE06": {"on_each_member's_sign": {"agree": 3, "disagree": 0}, "on_each_pair's_order": {"agree": 3, "disagree": 0}, "mean_difference": -0.133, "mean_absolute_difference_as_percent_of_the_mean_size": 0.9, "mean_absolute_difference_in_changes_between_members_as_percent_of_their_mean_size": 1.2}}}]}